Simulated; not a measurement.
{"material": "R-3m NaErS₂(10-14) on P-4m2 HgCdTe₂(100) [zincblende (110)]", "family": "junctions of semiconductors and insulators", "design": {"substrate": "HgCdTe2", "film": "NaErS2", "fit": 1}, "method": "One abrupt interface between two stoichiometric slabs in vacuum, at 0 K, with the film strained to the substrate. Indices are on the axes of each space group's standard setting. Each crystal was relaxed beforehand in r²SCAN+rVV10 in VASP. The learned potential PET-MAD ranked its faces and endings, and with D3 chose the arrangement, and but for magnetic metals and some other magnets set the film's thinning and inner displacements and each slab's far face, which DFT holds as they are. r²SCAN+rVV10 in our DFT code (PAW, 480 eV, dipole correction) relaxed up to 6 Å on each side of the interface, and the same atoms of each slab alone, for up to three pairs of endings. The values are those of the pair with the highest work of separation less the cost of its two cuts, which is the potential's less what the bare slabs gain in DFT. Band edges are those of the unstrained bulk crystals in HSE06, plus any spin–orbit shift from r²SCAN in VASP, lined up by the atoms' potentials in each slab's middle, and followed to the interface along any field there.", "check_against_measurements": {"summary": "The valence offsets were compared with published measurements on 103 pairs, whatever face was measured, and the conduction offsets on 40, many of them derived from measured gaps. They were 0.91 and 0.93 eV off (root mean square). Half of the valence offsets were within 0.38 eV, but 19 missed by over 1 eV, and the worst by 3.9 eV. Sorted afterwards, those with a face that is said to be made neutral by a partly filled plane, or with a warning of a field, did no better than predicting no change, and those with a gap of over 6 eV were about 1.2 eV off. The work and the dipole are unchecked. About a fifth of the library was added after this comparison: most of its magnets, ordered alloys and semimetals, every crystal of over 24 atoms, and those with Pr, Nd or a noble gas.", "properties": {"valence offset": {"bar": "missed, with a mean error in a change of 0.92 eV, against a bar of 0.35 and 1.76 for predicting no change", "least_change_taken_as_resolved": "0.95 eV"}, "conduction offset": {"bar": "missed, with a mean error in a change of 0.70 eV, against a bar of 0.35 and 1.42 for predicting no change", "least_change_taken_as_resolved": "0.95 eV"}}}, "known_limit": "Where our DFT code holds a lanthanide's 4f shell in the core, it uses pslibrary's PAW files with an added f projector. That projector was set by agreement with VASP, so a repeat in VASP isn't wholly independent.", "warnings": ["Spin–orbit coupling may close or invert HgCdTe₂'s gap, which these edges don't allow for, so they may be out by a few tenths of an eV.", "Under this face, HgCdTe₂'s ordered cell has planes with unlike shares of Hg and Cd, where a random alloy's are alike. So its bare levels and the values belong to this ordering and ending, and needn't be the alloy's.", "The 4f electrons of Er are held in the core, as for a trivalent atom, by pslibrary's PAW files with an added f projector that was set by agreement with VASP.", "HgCdTe₂ is a small ordered cell, which stands for a crystal whose mixed atoms are usually disordered. Its gap and band edges may differ from a random one's by a few tenths of an eV.", "Nothing tests how far the two crystals would react in time, or whether this interface could be grown. Other faces, endings or oxygen contents can give very different values."], "substrate": {"formula": "HgCdTe2", "space_group": "P-4m2", "lattice_lengths_A": [4.609, 4.609, 6.555], "face": "(100)", "cells_in_the_ending": 1, "outer_planes_before_relaxing": "CdTe, HgTe at 2.3 Å", "on_the_relaxed_bare_face": "each element's outermost atom lies at a depth of 0.0 Å for Te, 0.8 Å for Cd and 2.4 Å for Hg", "hse06_gap_eV": 0.43, "r2scan_rvv10_gap_without_spin_orbit_coupling_eV": 0.29, "spin_orbit_coupling_included": true, "bare_ionisation_energy_eV": 5.1, "bare_electron_affinity_eV": 4.67}, "film": {"formula": "NaErS2", "space_group": "R-3m", "lattice_lengths_A": [3.914, 3.914, 19.637], "face": "(10-14)", "cells_in_the_ending": 1, "outer_planes_before_relaxing": "NaErS₂, NaErS₂ at 2.9 Å", "on_the_relaxed_bare_face": "each element's outermost atom lies at a depth of 0.0 Å for S, 0.1 Å for Na and 0.3 Å for Er", "note": "The lattice lengths are the unstrained crystal's, and the bare levels the strained film's.", "hse06_gap_eV": 3.14, "r2scan_rvv10_gap_without_spin_orbit_coupling_eV": 2.64, "spin_orbit_coupling_included": true, "bare_ionisation_energy_eV": 5.74, "bare_electron_affinity_eV": 2.61}, "fit": "3 cells of NaErS₂(10-14) on 3 of HgCdTe₂(100), with [20-2-1] along [011], in 90.6 Å² and 144 atoms; the film is strained by +0.8% and −3.7% in the plane and +0.7% along its normal", "values": {"valence_offset_eV": -0.9, "conduction_offset_eV": 1.81, "work_of_separation_J_per_m2": 0.29, "shortest_distance_across_A": 2.67, "interface_dipole_eV": -0.25, "alignment": "straddling (type I), with the lower conduction edge in HgCdTe₂ and the higher valence edge in HgCdTe₂"}, "standard_errors": {}, "definitions": {"valence_offset_eV": "The film's valence edge less the substrate's.", "conduction_offset_eV": "The film's conduction edge less the substrate's.", "work_of_separation_J_per_m2": "The energy to part the interface into two relaxed slabs, with the film still strained.", "shortest_distance_across_A": "The shortest distance between an atom of the substrate and one of the film.", "interface_dipole_eV": "How far joining raises the film's levels against the substrate's, from where a common vacuum level puts them."}, "search": ["the learned potential PET-MAD, with D3's dispersion, relaxed 32 placings of 2 pairs of endings, and has a work of separation of 0.32 J/m² for this one", "HgCdTe₂ ends, before relaxing and in one cell of its face, in CdTe, HgTe at 2.3 Å", "NaErS₂ ends, before relaxing and in one cell of its face, in NaErS₂, NaErS₂ at 2.9 Å", "HgCdTe₂'s indices are on its ordered cell's axes, and its (100) is the (110) face of its parent zincblende", "the potential has no spin, and was given Y in place of Er"], "other_endings": ["in the same DFT with HgCdTe₂ ending in HgTe, CdTe at 2.3 Å, which ranks 0.03 J/m² behind: valence offset −0.35 eV, conduction offset +2.35 eV, dipole +0.19 eV and work of separation 0.25 J/m², with a bare ionisation energy of 5.21 eV for HgCdTe₂ and Na–Te nearest across (its joined cell's furthest atom, of Hg, moved 0.76 Å)"], "bonding": "shortest distance across 2.67 Å (S–Cd, the film's atom first); contacts within 1.17 times their covalent radii and 0.7 Å of both atoms' shortest: S–Cd 1.1 per nm² at 2.67 Å, Na–Te 1.1 per nm² at 3.17 Å, Er–Te 2.2 per nm² at 3.35–3.36 Å", "structure": {"cell_A": [[4.609, 6.555, 0.0], [-9.218, 6.555, 0.0], [0.0, 0.0, 56.0]], "symbols": "Hg Te Cd Te Hg Te Cd Te Hg Te Cd Te Hg Te Cd Te Hg Te Cd Te Hg Te Cd Te Hg Te Cd Te Hg Te Cd Te Hg Te Cd Te Hg Te Cd Te Hg Te Cd Te Hg Te Cd Te Hg Te Cd Te Hg Te Cd Te Hg Te Cd Te S Na Er S S Na Er S S Na Er S S Na Er S S Na Er S S Na Er S S Na Er S S Na Er S S Na Er S S Na Er S S Na Er S S Na Er S S Na Er S S Na Er S S Na Er S S Na Er S S Na Er S S Na Er S S Na Er S S Na Er S S Na Er S", "substrate_atoms": 60, "positions_from_the_learned_potential_A": [[-4.61, 6.11, 8.17], [-2.31, 11.33, 7.37], [-2.3, 9.91, 9.81], [-4.61, 8.26, 9.92], [-4.61, 6.56, 12.2], [-2.3, 11.46, 12.2], [-2.3, 9.83, 14.5], [-4.61, 8.2, 14.5], [-4.61, 6.56, 16.81], [-2.3, 11.46, 16.81], [-2.3, 9.83, 19.11], [-4.61, 8.2, 19.11], [-4.61, 6.56, 21.41], [-2.3, 11.46, 21.41], [-2.3, 9.83, 23.72], [-4.61, 8.2, 23.72], [-4.49, 6.59, 26.07], [-6.92, 5.07, 25.87], [-2.37, 9.62, 27.73], [-4.56, 8.11, 28.43], [-4.61, 12.66, 8.17], [2.3, 4.78, 7.37], [2.31, 3.36, 9.81], [0.0, 1.7, 9.92], [0.0, 0.0, 12.2], [2.3, 4.91, 12.2], [2.3, 3.28, 14.5], [-0.0, 1.65, 14.5], [0.0, 0.0, 16.81], [2.3, 4.91, 16.81], [2.3, 3.28, 19.11], [-0.0, 1.65, 19.11], [0.0, 0.0, 21.41], [2.3, 4.91, 21.41], [2.3, 3.28, 23.72], [-0.0, 1.65, 23.72], [4.43, 6.46, 25.91], [2.16, 4.84, 26.06], [-6.98, 9.24, 27.84], [-0.1, 1.29, 28.33], [-0.0, 6.11, 8.17], [-2.31, 4.78, 7.37], [-2.3, 3.36, 9.81], [0.0, 8.26, 9.92], [0.0, 6.56, 12.2], [-2.3, 4.91, 12.2], [-2.3, 3.28, 14.5], [0.0, 8.2, 14.5], [0.0, 6.56, 16.81], [-2.3, 4.91, 16.81], [-2.3, 3.28, 19.11], [0.0, 8.2, 19.11], [0.0, 6.56, 21.41], [-2.3, 4.91, 21.41], [-2.3, 3.28, 23.72], [0.0, 8.2, 23.72], [-0.07, 6.64, 26.08], [-2.27, 4.86, 26.13], [-2.17, 3.18, 28.41], [-0.04, 8.32, 28.4], [-7.41, 8.23, 48.63], [-7.06, 5.44, 48.48], [-4.82, 8.62, 48.31], [-5.23, 11.32, 48.4], [-4.75, 8.73, 45.66], [-7.48, 8.11, 45.66], [-5.15, 11.42, 45.65], [-7.12, 5.34, 45.55], [-5.15, 11.45, 42.88], [-4.8, 8.63, 42.79], [-7.1, 5.35, 42.79], [-7.52, 8.0, 42.7], [-7.11, 5.39, 40.07], [-5.22, 11.31, 39.98], [-7.52, 8.03, 39.98], [-4.87, 8.49, 39.89], [-7.53, 8.07, 37.26], [-7.17, 5.25, 37.17], [-4.87, 8.53, 37.17], [-5.29, 11.17, 37.08], [-4.85, 8.55, 34.43], [-7.59, 7.95, 34.37], [-5.3, 11.21, 34.3], [-2.63, 11.69, 34.34], [-5.21, 11.28, 31.54], [-4.93, 8.38, 31.54], [-7.16, 5.27, 31.7], [-7.62, 7.87, 31.58], [-1.26, 3.86, 48.63], [-0.91, 1.07, 48.48], [1.32, 4.25, 48.31], [0.92, 6.95, 48.4], [1.4, 4.36, 45.66], [-1.33, 3.74, 45.66], [0.99, 7.05, 45.65], [-0.98, 0.97, 45.55], [1.0, 7.08, 42.88], [1.35, 4.26, 42.79], [-0.96, 0.98, 42.79], [-1.37, 3.63, 42.7], [-0.96, 1.02, 40.07], [0.93, 6.94, 39.98], [-1.38, 3.66, 39.98], [1.28, 4.12, 39.89], [-1.38, 3.7, 37.26], [-1.03, 0.88, 37.17], [1.28, 4.16, 37.17], [0.86, 6.8, 37.08], [1.28, 4.17, 34.43], [-1.45, 3.57, 34.33], [0.88, 6.85, 34.31], [-1.08, 0.79, 34.22], [0.95, 6.83, 31.62], [1.2, 4.05, 31.56], [-0.99, 0.83, 31.47], [-1.59, 3.48, 30.99], [-4.33, 6.05, 48.63], [-3.98, 3.26, 48.48], [-1.75, 6.44, 48.31], [-2.15, 9.13, 48.4], [-1.67, 6.55, 45.66], [-4.41, 5.93, 45.66], [-2.08, 9.24, 45.65], [-4.05, 3.15, 45.55], [-2.08, 9.27, 42.88], [-1.72, 6.45, 42.79], [-4.03, 3.17, 42.79], [-4.45, 5.81, 42.7], [-4.03, 3.21, 40.07], [-2.14, 9.13, 39.98], [-4.45, 5.85, 39.98], [-1.79, 6.31, 39.89], [-4.45, 5.89, 37.26], [-4.1, 3.07, 37.17], [-1.8, 6.34, 37.17], [-2.21, 8.99, 37.08], [-1.78, 6.35, 34.4], [-4.49, 5.74, 34.27], [-2.2, 9.01, 34.32], [0.45, 9.51, 34.2], [-2.24, 9.12, 31.6], [-1.88, 6.28, 31.37], [0.4, 9.5, 31.45], [-4.59, 5.55, 31.33]], "relaxed_positions_A": [[-4.61, 6.11, 8.17], [-2.31, 11.33, 7.37], [-2.3, 9.91, 9.81], [-4.61, 8.26, 9.92], [-4.61, 6.56, 12.2], [-2.3, 11.46, 12.2], [-2.3, 9.83, 14.5], [-4.61, 8.2, 14.5], [-4.61, 6.56, 16.81], [-2.3, 11.46, 16.81], [-2.3, 9.83, 19.11], [-4.61, 8.2, 19.11], [-4.61, 6.56, 21.41], [-2.3, 11.46, 21.41], [-2.3, 9.83, 23.72], [-4.61, 8.2, 23.72], [-4.49, 6.59, 26.07], [-6.92, 5.08, 25.87], [-2.36, 9.59, 27.68], [-4.56, 8.11, 28.43], [-4.61, 12.66, 8.17], [2.3, 4.78, 7.37], [2.31, 3.36, 9.81], [0.0, 1.7, 9.92], [0.0, 0.0, 12.2], [2.3, 4.91, 12.2], [2.3, 3.28, 14.5], [0.0, 1.65, 14.5], [0.0, 0.0, 16.81], [2.3, 4.91, 16.81], [2.3, 3.28, 19.11], [0.0, 1.65, 19.11], [0.0, 0.0, 21.41], [2.3, 4.91, 21.41], [2.3, 3.28, 23.72], [0.0, 1.65, 23.72], [4.41, 6.47, 25.92], [2.14, 4.85, 26.04], [-6.98, 9.21, 27.78], [-0.09, 1.26, 28.34], [-0.0, 6.11, 8.17], [-2.31, 4.78, 7.37], [-2.3, 3.36, 9.81], [0.0, 8.26, 9.92], [0.0, 6.56, 12.2], [-2.3, 4.91, 12.2], [-2.3, 3.28, 14.5], [0.0, 8.2, 14.5], [0.0, 6.56, 16.81], [-2.3, 4.91, 16.81], [-2.3, 3.28, 19.11], [0.0, 8.2, 19.11], [0.0, 6.56, 21.41], [-2.3, 4.91, 21.41], [-2.3, 3.28, 23.72], [0.0, 8.2, 23.72], [-0.1, 6.66, 26.09], [-2.27, 4.85, 26.14], [-2.19, 3.13, 28.43], [-0.07, 8.27, 28.43], [-7.38, 8.27, 48.58], [-7.03, 5.48, 48.43], [-4.79, 8.65, 48.27], [-5.2, 11.35, 48.35], [-4.72, 8.77, 45.61], [-7.45, 8.15, 45.62], [-5.13, 11.46, 45.61], [-7.1, 5.37, 45.51], [-5.12, 11.49, 42.84], [-4.77, 8.67, 42.75], [-7.07, 5.39, 42.75], [-7.49, 8.03, 42.66], [-7.08, 5.42, 40.03], [-5.19, 11.34, 39.94], [-7.49, 8.07, 39.94], [-4.84, 8.53, 39.85], [-7.5, 8.1, 37.22], [-7.15, 5.28, 37.13], [-4.84, 8.56, 37.13], [-5.26, 11.2, 37.03], [-4.82, 8.59, 34.42], [-7.57, 7.96, 34.37], [-5.28, 11.23, 34.3], [-2.62, 11.68, 34.32], [-5.19, 11.31, 31.56], [-4.93, 8.39, 31.57], [-7.16, 5.27, 31.72], [-7.63, 7.84, 31.59], [-1.23, 3.9, 48.58], [-0.88, 1.11, 48.43], [1.35, 4.28, 48.27], [0.95, 6.98, 48.35], [1.43, 4.4, 45.61], [-1.31, 3.78, 45.62], [1.02, 7.09, 45.61], [-0.95, 1.0, 45.51], [1.02, 7.12, 42.84], [1.38, 4.3, 42.75], [-0.93, 1.02, 42.75], [-1.35, 3.66, 42.66], [-0.93, 1.05, 40.03], [0.96, 6.97, 39.94], [-1.35, 3.7, 39.94], [1.31, 4.16, 39.85], [-1.35, 3.73, 37.22], [-1.0, 0.91, 37.13], [1.3, 4.19, 37.13], [0.88, 6.83, 37.03], [1.31, 4.21, 34.41], [-1.43, 3.6, 34.32], [0.89, 6.85, 34.3], [-1.08, 0.79, 34.22], [0.97, 6.86, 31.63], [1.23, 4.05, 31.53], [-0.99, 0.83, 31.54], [-1.61, 3.44, 31.01], [-4.31, 6.08, 48.58], [-3.96, 3.29, 48.43], [-1.72, 6.47, 48.27], [-2.13, 9.16, 48.35], [-1.65, 6.58, 45.61], [-4.38, 5.96, 45.62], [-2.05, 9.27, 45.61], [-4.02, 3.18, 45.51], [-2.05, 9.3, 42.84], [-1.7, 6.48, 42.75], [-4.0, 3.2, 42.75], [-4.42, 5.85, 42.66], [-4.01, 3.24, 40.03], [-2.12, 9.16, 39.94], [-4.42, 5.88, 39.94], [-1.77, 6.34, 39.85], [-4.43, 5.92, 37.22], [-4.07, 3.1, 37.13], [-1.77, 6.38, 37.13], [-2.19, 9.02, 37.03], [-1.75, 6.39, 34.39], [-4.47, 5.76, 34.26], [-2.19, 9.02, 34.31], [0.45, 9.5, 34.19], [-2.22, 9.14, 31.61], [-1.88, 6.29, 31.36], [0.41, 9.51, 31.52], [-4.61, 5.53, 31.35]], "largest_force_eV_per_A": 0.024}, "run_times": ["structure search with the learned potential PET-MAD and D3 (144 atoms): 235 s on 16 vCPUs (AMD EPYC).", "r²SCAN+rVV10 potentials and edges of a bulk crystal in our DFT code, 2 runs (4 atoms): 4 to 5 s each on 16 vCPUs (AMD EPYC).", "HSE06 band edges of a bulk crystal in our DFT code (4 atoms): 8 s on 16 vCPUs (AMD EPYC).", "HSE06 band edges of a bulk crystal in our DFT code (4 atoms): 14 s on 16 vCPUs (AMD EPYC).", "r²SCAN+rVV10 relaxation of a slab in our DFT code, 5 runs (60 to 144 atoms): 79 to 805 s each on 16 vCPUs (Intel Xeon).", "r²SCAN+rVV10 single point of a slab in our DFT code, 5 runs (60 to 144 atoms): 64 to 754 s each on 16 vCPUs (AMD EPYC, Intel Xeon)."]}